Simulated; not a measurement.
{"material": "P6₃mc AlN(10-10) on Pm-3m CsBr(100)", "family": "junctions of semiconductors and insulators", "design": {"substrate": "CsBr", "film": "AlN", "fit": 1}, "method": "One abrupt interface between two stoichiometric slabs in vacuum, at 0 K, with the film strained to the substrate. Each crystal was relaxed beforehand in r²SCAN+rVV10 in VASP. The learned potential PET-MAD ranked its faces and endings, and with D3 chose the arrangement, and but for a ferromagnet set the film's thinning and inner displacements and each slab's far face, which DFT holds as they are. r²SCAN+rVV10 in our DFT code (PAW, 480 eV, dipole correction) relaxed up to 6 Å on each side of the interface, and the same atoms of each slab alone, for up to three pairs of endings. The values are those of the pair with the highest work of separation less what its two cuts cost in the potential. Band edges are those of the unstrained bulk crystals in HSE06, plus any spin–orbit shift from r²SCAN in VASP, lined up by the atoms' potentials in each slab's middle, and followed to the interface along any field there.", "check_against_measurements": {"summary": "The valence offsets were compared with published measurements on 103 pairs, whatever face was measured, and the conduction offsets on 40, many of them derived from measured gaps. They were 0.91 and 0.93 eV off (root mean square). Half of the valence offsets were within 0.38 eV, but 19 missed by over 1 eV, and the worst by 3.9 eV. Sorted afterwards, those with a face that is said to be made neutral by a partly filled plane, or with a warning of a field, did no better than predicting no change, and those with a gap of over 6 eV were about 1.2 eV off. The work and the dipole are unchecked. About a fifth of the library was added after this comparison: most of its magnets, ordered alloys and semimetals, every crystal of over 24 atoms, and those with Pr, Nd or a noble gas.", "properties": {"valence offset": {"bar": "missed, with a mean error in a change of 0.92 eV, against a bar of 0.35 and 1.76 for predicting no change", "least_change_taken_as_resolved": "0.95 eV"}, "conduction offset": {"bar": "missed, with a mean error in a change of 0.70 eV, against a bar of 0.35 and 1.42 for predicting no change", "least_change_taken_as_resolved": "0.95 eV"}}}, "known_limit": "Where a line on other endings gives only their values, their warnings weren't printed. Such an ending may have a field, charge in its bands, next to no gap or rearranged atoms, as about half of those in a test of junctions did.", "warnings": ["CsBr's bare levels, and so the dipole, are those of its partly filled plane, and may be far from a real surface's.", "Nothing tests whether the two crystals would react, or whether this interface could be grown. Other faces, endings or oxygen contents can give very different values."], "caution": "Some of these results are doubtful; see the notes after them.", "substrate": {"formula": "CsBr", "space_group": "Pm-3m", "lattice_lengths_A": [4.271, 4.271, 4.271], "face": "(100)", "cells_in_the_ending": 2, "outer_planes_before_relaxing": "Br, Cs₂ at 2.1 Å", "hse06_gap_eV": 5.57, "spin_orbit_coupling_included": true, "bare_ionisation_energy_eV": 5.55, "bare_electron_affinity_eV": -0.02}, "film": {"formula": "AlN", "space_group": "P6_3mc", "lattice_lengths_A": [3.102, 3.102, 4.972], "face": "(10-10)", "cells_in_the_ending": 1, "outer_planes_before_relaxing": "AlN, AlN at 0.9 Å, AlN at 2.7 Å", "hse06_gap_eV": 5.64, "spin_orbit_coupling_included": false, "bare_ionisation_energy_eV": 6.89, "bare_electron_affinity_eV": 1.24}, "fit": "7 cells of AlN(10-10) on 6 of CsBr(100), with [1-21-3] along [011], in 109.4 Å² and 256 atoms; the film is strained by +3.2% and −1.7% in the plane and −0.3% along its normal", "values": {"valence_offset_eV": 0.33, "conduction_offset_eV": 0.41, "work_of_separation_J_per_m2": 0.55, "shortest_distance_across_A": 2.42, "interface_dipole_eV": 1.67, "alignment": "staggered (type II), with the lower conduction edge in CsBr and the higher valence edge in AlN"}, "standard_errors": {}, "definitions": {"valence_offset_eV": "The film's valence edge less the substrate's.", "conduction_offset_eV": "The film's conduction edge less the substrate's.", "work_of_separation_J_per_m2": "The energy to part the interface into two relaxed slabs, with the film still strained.", "shortest_distance_across_A": "The shortest distance between an atom of the substrate and one of the film.", "interface_dipole_eV": "How far joining raises the film's levels against the substrate's, from where a common vacuum level puts them."}, "search": ["the learned potential PET-MAD, with D3's dispersion, relaxed 32 placings of 2 pairs of endings, and has a work of separation of 0.56 J/m² for this one", "CsBr(100) is made neutral by a partly filled outer plane, and ends, before relaxing and in 2 cells of its face, in Br, Cs₂ at 2.1 Å", "AlN ends, before relaxing and in one cell of its face, in AlN, AlN at 0.9 Å, AlN at 2.7 Å"], "other_endings": ["in the same DFT with CsBr ending in Cs, Br₂ at 2.1 Å, which ranks 0.32 J/m² behind: valence offset −2.02 eV, conduction offset −1.94 eV, dipole +0.56 eV and work of separation 0.18 J/m²"], "bonding": "shortest distance across 2.42 Å (Al–Br, the film's atom first); contacts within 1.17 times their covalent radii and 0.7 Å of both atoms' shortest: Al–Br 2.7 per nm² at 2.42–2.51 Å, N–Cs 2.7 per nm² at 2.84–3.42 Å, Al–Cs 1.8 per nm² at 3.45–3.87 Å", "structure": {"cell_A": [[4.271, 4.271, 0.0], [-12.813, 12.813, 0.0], [0.0, 0.0, 53.76]], "symbols": "Br Cs Cs Br Br Cs Cs Br Br Cs Cs Br Br Cs Cs Br Br Cs Cs Br Br Cs Cs Br Br Cs Cs Br Br Cs Cs Br Br Cs Cs Br Br Cs Cs Br Br Cs Cs Br Br Cs Cs Br Br Cs Cs Br Br Cs Cs Br Br Cs Cs Br Al N Al N Al N Al N Al N Al N Al N Al N Al N Al N Al N Al N Al N Al N Al N Al N Al N Al N Al N Al N Al N Al N Al N Al N Al N Al N Al N Al N Al N Al N Al N Al N Al N Al N Al N Al N Al N Al N Al N Al N Al N Al N Al N Al N Al N Al N Al N Al N Al N Al N Al N Al N Al N Al N Al N Al N Al N Al N Al N Al N Al N Al N Al N Al N Al N Al N Al N Al N Al N Al N Al N Al N Al N Al N Al N Al N Al N Al N Al N Al N Al N Al N Al N Al N Al N Al N Al N Al N Al N Al N Al N Al N Al N Al N Al N Al N Al N Al N", "substrate_atoms": 60, "positions_from_the_learned_potential_A": [[-2.14, 6.41, 7.17], [4.27, 4.27, 8.98], [0.0, 4.28, 8.97], [-2.14, 6.41, 11.23], [-2.13, 2.14, 11.02], [0.0, 0.0, 13.25], [0.0, 4.27, 13.25], [-2.14, 6.41, 15.39], [-2.14, 2.14, 15.39], [0.0, 0.0, 17.52], [0.0, 4.27, 17.52], [-2.14, 6.41, 19.66], [-2.14, 2.14, 19.66], [0.0, 0.0, 21.79], [0.0, 4.27, 21.79], [-2.07, 6.39, 24.42], [-2.14, 2.21, 23.96], [-10.26, 13.68, 26.62], [0.36, 4.15, 26.16], [3.61, 4.78, 27.34], [-6.41, 10.68, 7.17], [-0.0, 8.54, 8.98], [-4.27, 8.55, 8.97], [-6.41, 10.68, 11.23], [-6.4, 6.41, 11.02], [-4.27, 4.27, 13.25], [-4.27, 8.54, 13.25], [-6.41, 10.68, 15.39], [-6.41, 6.41, 15.39], [-4.27, 4.27, 17.52], [-4.27, 8.54, 17.52], [-6.41, 10.68, 19.66], [-6.41, 6.41, 19.66], [-4.27, 4.27, 21.79], [-4.27, 8.54, 21.79], [-6.42, 10.52, 23.82], [-2.11, 10.58, 23.79], [-3.9, 4.0, 26.47], [-4.66, 8.37, 26.17], [-2.27, 10.19, 27.52], [2.13, 2.14, 7.17], [-4.27, 12.81, 8.98], [-8.54, 12.82, 8.97], [2.13, 2.14, 11.23], [-10.67, 10.68, 11.02], [-8.54, 8.54, 13.25], [-8.54, 12.81, 13.25], [-10.68, 14.95, 15.39], [-10.68, 10.68, 15.39], [-8.54, 8.54, 17.52], [-8.54, 12.81, 17.52], [-10.68, 14.95, 19.66], [-10.68, 10.68, 19.66], [-8.54, 8.54, 21.79], [-8.54, 12.81, 21.79], [2.1, 2.26, 23.68], [-10.6, 10.71, 23.92], [-4.29, 12.45, 25.71], [-6.83, 14.48, 27.26], [-7.72, 11.22, 27.42], [-4.5, 4.53, 46.4], [-1.93, 8.36, 46.59], [-2.21, 6.7, 45.84], [-4.06, 6.21, 45.78], [0.18, 7.3, 43.94], [-1.65, 6.83, 43.97], [-1.93, 5.17, 43.1], [-3.78, 4.69, 43.09], [-4.38, 4.56, 41.3], [-1.96, 8.35, 41.3], [-2.25, 6.7, 40.41], [-4.09, 6.22, 40.41], [0.19, 7.31, 38.62], [-1.65, 6.83, 38.62], [-1.94, 5.17, 37.73], [-3.79, 4.69, 37.73], [-4.38, 4.56, 35.95], [-1.96, 8.35, 35.95], [-2.25, 6.7, 35.05], [-4.09, 6.22, 35.06], [0.21, 7.31, 33.26], [-1.65, 6.83, 33.26], [-1.95, 5.17, 32.44], [-3.79, 4.69, 32.37], [-4.37, 4.57, 30.51], [-1.94, 8.37, 30.57], [-2.38, 6.68, 30.02], [-4.06, 6.22, 29.75], [-5.11, 7.58, 46.4], [-6.81, 7.14, 46.59], [-2.82, 9.76, 45.84], [-4.67, 9.26, 45.78], [-4.7, 6.08, 43.94], [-2.26, 9.88, 43.97], [-2.54, 8.22, 43.1], [-4.39, 7.74, 43.09], [-4.99, 7.61, 41.3], [-6.84, 7.13, 41.3], [-2.86, 9.75, 40.41], [-4.7, 9.27, 40.41], [-4.69, 6.09, 38.62], [-2.26, 9.88, 38.62], [-2.55, 8.22, 37.73], [-4.4, 7.74, 37.73], [-4.99, 7.61, 35.95], [-6.84, 7.13, 35.95], [-2.86, 9.75, 35.05], [-4.7, 9.27, 35.06], [-4.67, 6.09, 33.26], [-2.25, 9.88, 33.27], [-2.57, 8.24, 32.41], [-4.39, 7.74, 32.38], [-4.97, 7.62, 30.52], [-6.82, 7.12, 30.62], [-2.97, 9.74, 29.8], [-4.7, 9.26, 29.74], [-5.72, 10.63, 46.4], [-7.42, 10.19, 46.59], [-7.7, 8.54, 45.84], [-5.28, 12.31, 45.78], [-5.31, 9.13, 43.94], [-7.14, 8.66, 43.97], [-3.15, 11.28, 43.1], [-5.0, 10.79, 43.09], [-5.6, 10.66, 41.3], [-7.45, 10.18, 41.3], [-7.74, 8.53, 40.41], [-5.31, 12.32, 40.41], [-5.3, 9.14, 38.62], [-7.14, 8.66, 38.62], [-3.16, 11.27, 37.73], [-5.01, 10.79, 37.73], [-5.6, 10.66, 35.95], [-7.45, 10.18, 35.95], [-7.74, 8.53, 35.05], [-5.31, 12.32, 35.06], [-5.28, 9.14, 33.26], [-7.14, 8.66, 33.27], [-3.17, 11.26, 32.42], [-5.01, 10.8, 32.38], [-5.56, 10.67, 30.51], [-7.42, 10.19, 30.62], [-7.83, 8.5, 30.01], [-5.27, 12.35, 29.73], [-11.21, 12.46, 46.4], [-8.64, 16.29, 46.59], [-8.92, 14.64, 45.84], [-10.77, 14.14, 45.78], [-10.8, 10.96, 43.94], [-8.36, 14.76, 43.97], [-8.64, 13.11, 43.1], [-10.49, 12.62, 43.09], [-11.09, 12.49, 41.3], [-8.67, 16.29, 41.3], [-8.96, 14.63, 40.41], [-10.81, 14.15, 40.41], [-10.79, 10.97, 38.62], [-8.37, 14.76, 38.62], [-8.65, 13.1, 37.73], [-10.5, 12.62, 37.73], [-11.09, 12.49, 35.95], [-8.67, 16.29, 35.95], [-8.96, 14.63, 35.05], [-10.81, 14.15, 35.06], [-10.78, 10.97, 33.26], [-8.36, 14.76, 33.25], [-8.65, 13.08, 32.42], [-10.5, 12.63, 32.39], [-11.08, 12.5, 30.55], [-8.67, 16.3, 30.59], [-9.12, 14.6, 30.11], [-10.79, 14.15, 29.72], [-6.33, 13.68, 46.4], [-8.03, 13.24, 46.59], [-8.31, 11.59, 45.84], [-10.16, 11.09, 45.78], [-5.92, 12.18, 43.94], [-7.75, 11.71, 43.97], [-8.03, 10.06, 43.1], [-5.61, 13.84, 43.09], [-6.21, 13.71, 41.3], [-8.06, 13.24, 41.3], [-8.35, 11.58, 40.41], [-10.2, 11.1, 40.41], [-5.91, 12.19, 38.62], [-7.76, 11.71, 38.62], [-8.04, 10.05, 37.73], [-5.62, 13.84, 37.73], [-6.21, 13.71, 35.95], [-8.06, 13.24, 35.95], [-8.35, 11.58, 35.05], [-10.2, 11.1, 35.06], [-5.89, 12.19, 33.27], [-7.74, 11.71, 33.28], [-8.04, 10.06, 32.43], [-5.61, 13.85, 32.4], [-6.16, 13.73, 30.57], [-8.02, 13.22, 30.57], [-8.41, 11.53, 29.81], [-10.17, 11.11, 29.79], [0.99, 2.7, 46.4], [-0.71, 2.26, 46.59], [3.28, 4.87, 45.84], [1.43, 4.38, 45.78], [-11.41, 14.01, 43.94], [-0.43, 0.73, 43.97], [-9.25, 16.16, 43.1], [1.71, 2.86, 43.09], [1.11, 2.73, 41.3], [-0.74, 2.25, 41.3], [3.25, 4.87, 40.41], [1.4, 4.39, 40.41], [-11.4, 14.02, 38.62], [-0.43, 0.73, 38.62], [-9.26, 16.15, 37.73], [1.7, 2.86, 37.73], [1.11, 2.73, 35.95], [-0.74, 2.25, 35.95], [3.25, 4.87, 35.05], [1.4, 4.39, 35.06], [-11.38, 14.02, 33.27], [-0.42, 0.73, 33.27], [-9.28, 16.17, 32.42], [1.7, 2.86, 32.37], [1.1, 2.73, 30.5], [-0.74, 2.2, 30.56], [3.11, 4.81, 29.75], [1.36, 4.37, 29.73], [0.38, 5.75, 46.4], [-1.32, 5.31, 46.59], [-1.6, 3.65, 45.84], [0.82, 7.43, 45.78], [0.79, 4.25, 43.94], [-1.04, 3.78, 43.97], [-1.32, 2.12, 43.1], [1.1, 5.91, 43.09], [0.5, 5.78, 41.3], [-1.35, 5.3, 41.3], [-1.64, 3.65, 40.41], [0.79, 7.44, 40.41], [0.8, 4.25, 38.62], [-1.04, 3.78, 38.62], [-1.33, 2.12, 37.73], [1.09, 5.91, 37.73], [0.5, 5.78, 35.95], [-1.35, 5.3, 35.95], [-1.64, 3.65, 35.05], [0.79, 7.44, 35.06], [0.81, 4.26, 33.25], [-1.04, 3.76, 33.25], [-1.34, 2.09, 32.4], [1.09, 5.92, 32.37], [0.52, 5.78, 30.5], [-1.33, 5.3, 30.59], [-1.78, 3.6, 30.04], [0.79, 7.44, 29.69]], "relaxed_positions_A": [[-2.14, 6.41, 7.17], [4.27, 4.27, 8.98], [0.0, 4.28, 8.97], [-2.14, 6.41, 11.23], [-2.13, 2.14, 11.02], [0.0, 0.0, 13.25], [0.0, 4.27, 13.25], [-2.14, 6.41, 15.39], [-2.14, 2.14, 15.39], [0.0, 0.0, 17.52], [0.0, 4.27, 17.52], [-2.14, 6.41, 19.66], [-2.14, 2.14, 19.66], [0.0, 0.0, 21.79], [0.0, 4.27, 21.79], [-2.06, 6.38, 24.45], [-2.14, 2.21, 23.98], [-10.25, 13.64, 26.52], [0.33, 4.13, 26.1], [3.62, 4.73, 27.33], [-6.41, 10.68, 7.17], [-0.0, 8.54, 8.98], [-4.27, 8.55, 8.97], [-6.41, 10.68, 11.23], [-6.4, 6.41, 11.02], [-4.27, 4.27, 13.25], [-4.27, 8.54, 13.25], [-6.41, 10.68, 15.39], [-6.41, 6.41, 15.39], [-4.27, 4.27, 17.52], [-4.27, 8.54, 17.52], [-6.41, 10.68, 19.66], [-6.41, 6.41, 19.66], [-4.27, 4.27, 21.79], [-4.27, 8.54, 21.79], [-6.43, 10.51, 23.84], [-2.11, 10.55, 23.81], [-3.94, 4.03, 26.43], [-4.61, 8.37, 26.12], [-2.28, 10.23, 27.53], [2.13, 2.14, 7.17], [-4.27, 12.81, 8.98], [-8.54, 12.82, 8.97], [2.13, 2.14, 11.23], [-10.67, 10.68, 11.02], [-8.54, 8.54, 13.25], [-8.54, 12.81, 13.25], [-10.68, 14.95, 15.39], [-10.68, 10.68, 15.39], [-8.54, 8.54, 17.52], [-8.54, 12.81, 17.52], [-10.68, 14.95, 19.66], [-10.68, 10.68, 19.66], [-8.54, 8.54, 21.79], [-8.54, 12.81, 21.79], [2.09, 2.28, 23.65], [-10.61, 10.72, 23.96], [-4.3, 12.45, 25.69], [-6.82, 14.46, 27.28], [-7.71, 11.19, 27.42], [-4.5, 4.53, 46.41], [-1.93, 8.36, 46.6], [-2.22, 6.7, 45.86], [-4.06, 6.21, 45.8], [0.18, 7.3, 43.95], [-1.65, 6.83, 43.98], [-1.93, 5.17, 43.11], [-3.78, 4.69, 43.11], [-4.38, 4.56, 41.32], [-1.96, 8.35, 41.32], [-2.25, 6.69, 40.43], [-4.1, 6.22, 40.43], [0.19, 7.3, 38.64], [-1.66, 6.83, 38.64], [-1.94, 5.17, 37.75], [-3.79, 4.69, 37.75], [-4.38, 4.56, 35.96], [-1.96, 8.35, 35.96], [-2.25, 6.69, 35.07], [-4.1, 6.22, 35.07], [0.2, 7.31, 33.26], [-1.65, 6.83, 33.27], [-1.95, 5.17, 32.44], [-3.79, 4.69, 32.38], [-4.37, 4.58, 30.51], [-1.94, 8.38, 30.58], [-2.37, 6.69, 30.01], [-4.05, 6.23, 29.75], [-5.11, 7.58, 46.41], [-6.81, 7.14, 46.6], [-2.83, 9.75, 45.86], [-4.67, 9.26, 45.8], [-4.7, 6.08, 43.95], [-2.26, 9.88, 43.98], [-2.54, 8.22, 43.11], [-4.39, 7.74, 43.11], [-4.99, 7.61, 41.32], [-6.84, 7.13, 41.32], [-2.86, 9.75, 40.43], [-4.71, 9.27, 40.43], [-4.69, 6.08, 38.64], [-2.27, 9.88, 38.64], [-2.55, 8.22, 37.75], [-4.4, 7.74, 37.75], [-4.99, 7.61, 35.96], [-6.84, 7.13, 35.96], [-2.86, 9.75, 35.07], [-4.71, 9.27, 35.07], [-4.68, 6.09, 33.26], [-2.25, 9.88, 33.29], [-2.57, 8.24, 32.41], [-4.39, 7.74, 32.39], [-4.98, 7.63, 30.52], [-6.82, 7.12, 30.62], [-2.97, 9.74, 29.8], [-4.7, 9.27, 29.74], [-5.72, 10.63, 46.41], [-7.42, 10.19, 46.6], [-7.71, 8.53, 45.86], [-5.28, 12.31, 45.8], [-5.31, 9.13, 43.95], [-7.15, 8.66, 43.98], [-3.15, 11.27, 43.11], [-5.0, 10.79, 43.11], [-5.6, 10.66, 41.32], [-7.45, 10.18, 41.32], [-7.74, 8.53, 40.43], [-5.32, 12.32, 40.43], [-5.3, 9.13, 38.64], [-7.15, 8.66, 38.64], [-3.16, 11.27, 37.75], [-5.01, 10.79, 37.75], [-5.6, 10.66, 35.96], [-7.45, 10.18, 35.96], [-7.74, 8.53, 35.07], [-5.32, 12.32, 35.07], [-5.29, 9.14, 33.26], [-7.14, 8.65, 33.28], [-3.17, 11.26, 32.42], [-5.01, 10.8, 32.39], [-5.57, 10.68, 30.51], [-7.42, 10.19, 30.63], [-7.82, 8.51, 30.0], [-5.26, 12.36, 29.74], [-11.21, 12.46, 46.41], [-8.64, 16.29, 46.6], [-8.93, 14.64, 45.86], [-10.77, 14.14, 45.8], [-10.8, 10.96, 43.95], [-8.37, 14.76, 43.98], [-8.64, 13.1, 43.11], [-10.49, 12.62, 43.11], [-11.1, 12.49, 41.32], [-8.67, 16.28, 41.32], [-8.96, 14.63, 40.43], [-10.81, 14.15, 40.43], [-10.79, 10.97, 38.64], [-8.37, 14.76, 38.64], [-8.65, 13.1, 37.75], [-10.5, 12.62, 37.75], [-11.1, 12.49, 35.96], [-8.67, 16.28, 35.96], [-8.96, 14.63, 35.07], [-10.81, 14.15, 35.07], [-10.78, 10.97, 33.27], [-8.37, 14.76, 33.26], [-8.65, 13.07, 32.42], [-10.5, 12.63, 32.4], [-11.08, 12.5, 30.55], [-8.67, 16.3, 30.6], [-9.1, 14.6, 30.09], [-10.77, 14.15, 29.74], [-6.33, 13.68, 46.41], [-8.03, 13.24, 46.6], [-8.32, 11.58, 45.86], [-10.16, 11.09, 45.8], [-5.92, 12.18, 43.95], [-7.76, 11.71, 43.98], [-8.03, 10.05, 43.11], [-5.61, 13.84, 43.11], [-6.21, 13.71, 41.32], [-8.06, 13.23, 41.32], [-8.35, 11.58, 40.43], [-10.2, 11.1, 40.43], [-5.91, 12.19, 38.64], [-7.76, 11.71, 38.64], [-8.04, 10.05, 37.75], [-5.62, 13.84, 37.75], [-6.21, 13.71, 35.96], [-8.06, 13.23, 35.96], [-8.35, 11.58, 35.07], [-10.2, 11.1, 35.07], [-5.89, 12.18, 33.27], [-7.74, 11.71, 33.29], [-8.04, 10.06, 32.43], [-5.61, 13.84, 32.42], [-6.16, 13.73, 30.58], [-8.02, 13.21, 30.58], [-8.42, 11.52, 29.81], [-10.17, 11.11, 29.8], [0.99, 2.7, 46.41], [-0.71, 2.25, 46.6], [3.28, 4.87, 45.86], [1.43, 4.38, 45.8], [-11.41, 14.01, 43.95], [-0.43, 0.73, 43.98], [-9.25, 16.16, 43.11], [1.71, 2.86, 43.11], [1.11, 2.73, 41.32], [-0.74, 2.25, 41.32], [3.24, 4.86, 40.43], [1.39, 4.39, 40.43], [-11.4, 14.02, 38.64], [-0.44, 0.73, 38.64], [-9.26, 16.15, 37.75], [1.7, 2.86, 37.75], [1.11, 2.73, 35.96], [-0.74, 2.25, 35.96], [3.24, 4.86, 35.07], [1.39, 4.39, 35.07], [-11.39, 14.02, 33.27], [-0.43, 0.73, 33.29], [-9.29, 16.17, 32.42], [1.69, 2.86, 32.38], [1.1, 2.73, 30.51], [-0.74, 2.2, 30.56], [3.11, 4.8, 29.74], [1.36, 4.37, 29.73], [0.38, 5.75, 46.41], [-1.32, 5.31, 46.6], [-1.61, 3.65, 45.86], [0.82, 7.43, 45.8], [0.79, 4.25, 43.95], [-1.04, 3.78, 43.98], [-1.32, 2.12, 43.11], [1.1, 5.91, 43.11], [0.5, 5.78, 41.32], [-1.35, 5.3, 41.32], [-1.64, 3.64, 40.43], [0.78, 7.44, 40.43], [0.8, 4.25, 38.64], [-1.05, 3.78, 38.64], [-1.33, 2.12, 37.75], [1.09, 5.91, 37.75], [0.5, 5.78, 35.96], [-1.35, 5.3, 35.96], [-1.64, 3.64, 35.07], [0.78, 7.44, 35.07], [0.81, 4.26, 33.26], [-1.04, 3.76, 33.27], [-1.34, 2.09, 32.4], [1.09, 5.91, 32.38], [0.53, 5.78, 30.51], [-1.33, 5.3, 30.59], [-1.76, 3.6, 30.0], [0.81, 7.45, 29.7]], "largest_force_eV_per_A": 0.066}, "notes_on_the_results": {"warnings": ["The interface has rearranged, moving an atom of Br in CsBr by 3.1 Å. The work includes that, and another search could end elsewhere."]}, "run_times": ["structure search with the learned potential PET-MAD and D3 (256 atoms): 823 s on 16 vCPUs (AMD EPYC).", "r²SCAN+rVV10 potentials and edges of a bulk crystal in our DFT code, 2 runs (2 to 4 atoms): 4 s each on 16 vCPUs (AMD EPYC, Intel Xeon).", "HSE06 band edges of a bulk crystal in our DFT code, 2 runs (2 to 4 atoms): 6 to 8 s each on 16 vCPUs (AMD EPYC, Intel Xeon).", "r²SCAN+rVV10 relaxation of a slab in our DFT code, 5 runs (60 to 256 atoms): 50 to 1,000 s each on 16 vCPUs (AMD EPYC).", "r²SCAN+rVV10 single point of a slab in our DFT code, 5 runs (60 to 256 atoms): 82 to 304 s each on 16 vCPUs (AMD EPYC, Intel Xeon)."]}